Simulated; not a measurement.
{"material": "Pm-3m Cu₃Au(111) on P-3m1 La₂O₂Se(0001)", "family": "metals on semiconductors and insulators", "design": {"substrate": "La2O2Se", "film": "Cu3Au", "fit": 1}, "method": "One abrupt interface between two stoichiometric slabs in vacuum, at 0 K, with the film strained to the substrate. Indices are on the axes of each space group's standard setting. Each crystal was relaxed beforehand in r²SCAN+rVV10 in VASP. The learned potential PET-MAD ranked its faces and endings, and with D3 chose the arrangement, and but for magnetic metals and some other magnets set the film's thinning and inner displacements and each slab's far face, which DFT holds as they are. r²SCAN+rVV10 in our DFT code (PAW, 480 eV, dipole correction) relaxed up to 6 Å on each side of the interface, and the same atoms of each slab alone, for up to three pairs of endings. The values are those of the pair with the highest work of separation less the cost of its two cuts, which is the potential's less what the bare slabs gain in DFT. Band edges are those of the unstrained bulk crystals in HSE06, plus any spin–orbit shift from r²SCAN in VASP, lined up by the atoms' potentials in each slab's middle, and followed to the interface along any field there.", "check_against_measurements": {"summary": "The barriers were compared with published measurements on 249 pairs, whatever face was measured and with a pair's two barriers related by its measured gap, and were 0.45 eV off for electrons and 0.53 for holes (root mean square), with the largest misses on wide gaps. Their differences between two substrates under one metal beat predicting none, though for electrons only narrowly without the gaps of over 5 eV, but those between two metals on one substrate didn't: they were 0.44 eV off against 0.38, though 70% of those measured at 0.2 eV or more had the right sign. The works were compared with those of 62 pairs, mostly from liquid drops on ceramics or glass and then raised by 28% (the median by which the solid metals' calculated surface energies exceed their liquids' measured surface tensions), and were 0.76 J/m² too high on average, most of all on nitrides, SiC and diamond, and their differences were worse than predicting none (1.04 against 0.54 J/m²). The dipole is unchecked. Where two metals' barriers were calculated to differ by 0.65 eV or more, the measured difference was typically a third of that, so a ranking of metals is the calculation's, and may not hold in real contacts. The 25 electron barriers that were calculated at 0.6 eV or less, with 1.5 eV or more for holes, were 0.5 eV too low on average. About a fifth of the library was added after this comparison: most of its magnets, ordered alloys and semimetals, every crystal of over 24 atoms, and those with Pr, Nd or a noble gas. Eleven electron barriers with those metals, seven of them Cr's, were then 0.77 eV off, or 0.43 without Cr on BN, which was 2.2 eV too low. Three more were stopped unfinished.", "properties": {"electron barrier": {"bar": "missed, with an error in a change of substrate of 0.63 eV, against a bar of 0.40 and 1.31 for predicting no change", "least_change_taken_as_resolved": "0.65 eV"}, "hole barrier": {"bar": "missed, with an error in a change of substrate of 0.80 eV, against a bar of 0.40 and 1.71 for predicting no change", "least_change_taken_as_resolved": "0.8 eV"}}, "failed": {"a barrier's change between two metals on one substrate": "an error of 0.44 eV, against a bar of 0.40 and 0.38 for predicting no change", "work of separation": "an error in a change of 1.04 J/m², against a bar of 0.45 and 0.54 for predicting no change"}}, "known_limit": "Against measurements of liquid metals on crystals with a gap, this method's works of separation did worse than predicting no change. They are those of ideal, clean faces, and can be many times the measured ones, above all on diamond, SiC and nitrides.", "warnings": ["Nothing tests how far the two crystals would react in time, or whether this interface could be grown. Other faces, endings or oxygen contents can give very different values."], "substrate": {"formula": "La2O2Se", "space_group": "P-3m1", "lattice_lengths_A": [4.074, 4.074, 7.153], "face": "(0001)", "cells_in_the_ending": 1, "outer_planes_before_relaxing": "O, La at 0.6 Å, Se at 2.7 Å", "on_the_relaxed_bare_face": "each element's outermost atom lies at a depth of 0.0 Å for O, 0.6 Å for La and 2.6 Å for Se", "hse06_gap_eV": 3.26, "r2scan_rvv10_gap_without_spin_orbit_coupling_eV": 2.71, "spin_orbit_coupling_included": true, "bare_ionisation_energy_eV": 4.81, "bare_electron_affinity_eV": 1.55}, "film": {"formula": "Cu3Au", "space_group": "Pm-3m", "lattice_lengths_A": [3.726, 3.726, 3.726], "face": "(111)", "cells_in_the_ending": 1, "outer_planes_before_relaxing": "Cu₃Au, Cu₃Au at 2.2 Å", "on_the_relaxed_bare_face": "each element's outermost atom lies at a depth of 0.0 Å for Au and 0.1 Å for Cu", "note": "The lattice lengths are the unstrained crystal's, and the bare levels the strained film's.", "bare_work_function_eV": 4.89}, "fit": "4 cells of Cu₃Au(111) on 7 of La₂O₂Se(0001), with [01-1] along [5-4-10], in 100.6 Å² and 201 atoms; the film is strained by +2.3% and +2.3% in the plane and −1.7% along its normal", "values": {"electron_barrier_eV": 1.63, "hole_barrier_eV": 1.63, "work_of_separation_J_per_m2": 0.98, "shortest_distance_across_A": 2.05, "interface_dipole_eV": 1.7}, "standard_errors": {}, "definitions": {"electron_barrier_eV": "The substrate's conduction edge less the Fermi level.", "hole_barrier_eV": "The Fermi level less the substrate's valence edge.", "work_of_separation_J_per_m2": "The energy to part the interface into two relaxed slabs, with the film still strained.", "shortest_distance_across_A": "The shortest distance between an atom of the substrate and one of the film.", "interface_dipole_eV": "How far joining raises the film's levels against the substrate's, from where a common vacuum level puts them."}, "search": ["the learned potential PET-MAD, with D3's dispersion, relaxed 32 placings, and has a work of separation of 1.09 J/m² for this one", "La₂O₂Se ends, before relaxing and in one cell of its face, in O, La at 0.6 Å, Se at 2.7 Å", "Cu₃Au ends, before relaxing and in one cell of its face, in Cu₃Au, Cu₃Au at 2.2 Å"], "other_endings": [], "bonding": "shortest distance across 2.05 Å (Cu–O, the film's atom first); contacts within 1.17 times their covalent radii and 0.7 Å of both atoms' shortest: Cu–O 5.0 per nm² at 2.05–2.16 Å, Au–La 5.0 per nm² at 3.04–3.56 Å, Cu–La 8.0 per nm² at 3.04–3.72 Å", "structure": {"cell_A": [[-2.037, 10.585, 0.0], [-8.148, -7.056, 0.0], [0.0, 0.0, 46.08]], "symbols": "O La Se La O O La Se La O O La Se La O O La Se La O O La Se La O O La Se La O O La Se La O O La Se La O O La Se La O O La Se La O O La Se La O O La Se La O O La Se La O O La Se La O O La Se La O O La Se La O O La Se La O O La Se La O O La Se La O O La Se La O O La Se La O Cu Cu Cu Au Cu Cu Cu Au Cu Cu Cu Au Cu Cu Cu Au Cu Cu Cu Au Cu Cu Cu Au Cu Cu Cu Au Cu Cu Cu Au Cu Cu Cu Au Cu Cu Cu Au Cu Cu Cu Au Cu Cu Cu Au Cu Cu Cu Au Cu Cu Cu Au Cu Cu Cu Au Cu Cu Cu Au Cu Cu Cu Au Cu Cu Cu Au Cu Cu Cu Au Cu Cu Cu Au Cu Cu Cu Au Cu Cu Cu Au Cu Cu Cu Au Cu Cu Cu Au", "substrate_atoms": 105, "positions_from_the_learned_potential_A": [[-6.11, -1.18, 6.87], [-4.08, -2.35, 7.41], [-6.11, -3.53, 9.49], [-6.11, -1.18, 11.56], [-4.07, -2.35, 12.19], [-6.11, -1.18, 13.96], [-4.07, -2.35, 14.59], [-6.11, -3.53, 16.65], [-6.11, -1.18, 18.72], [-4.07, -2.35, 19.35], [-6.11, -1.18, 21.12], [-4.08, -2.35, 21.74], [-6.12, -3.52, 23.8], [-6.12, -1.16, 25.92], [-4.15, -2.36, 26.22], [-8.15, 2.35, 6.87], [-6.11, 1.18, 7.41], [-8.15, 0.0, 9.49], [-8.15, 2.35, 11.56], [-6.11, 1.18, 12.19], [-8.15, 2.35, 13.96], [-6.11, 1.18, 14.59], [-8.15, 0.0, 16.65], [-8.15, 2.35, 18.72], [-6.11, 1.18, 19.35], [-8.15, 2.35, 21.12], [-6.12, 1.18, 21.74], [-8.16, 0.0, 23.85], [-8.18, 2.35, 25.9], [-6.13, 1.32, 26.47], [-4.08, 2.35, 6.87], [-2.04, 1.18, 7.41], [-4.07, 0.0, 9.49], [-4.07, 2.35, 11.56], [-2.04, 1.18, 12.19], [-4.07, 2.35, 13.96], [-2.04, 1.18, 14.59], [-4.07, 0.0, 16.65], [-4.07, 2.35, 18.72], [-2.04, 1.18, 19.35], [-4.07, 2.35, 21.12], [-2.04, 1.18, 21.74], [-4.12, 0.04, 23.79], [-4.06, 2.37, 25.84], [-1.93, 1.11, 26.5], [-6.11, 5.88, 6.87], [-4.08, 4.7, 7.41], [-6.11, 3.53, 9.49], [-6.11, 5.88, 11.56], [-4.07, 4.7, 12.19], [-6.11, 5.88, 13.96], [-4.07, 4.7, 14.59], [-6.11, 3.53, 16.65], [-6.11, 5.88, 18.72], [-4.07, 4.7, 19.35], [-6.11, 5.88, 21.12], [-4.08, 4.7, 21.75], [-6.13, 3.51, 23.78], [-6.04, 5.89, 25.8], [-4.03, 4.68, 26.18], [-8.15, -4.71, 6.87], [-8.15, 4.7, 7.41], [-0.0, 0.0, 9.49], [-8.15, -4.7, 11.56], [-8.15, 4.7, 12.19], [-8.15, -4.7, 13.96], [-8.15, 4.7, 14.59], [0.0, 0.0, 16.65], [-8.15, -4.7, 18.72], [-8.15, 4.7, 19.35], [-8.15, -4.7, 21.12], [-8.15, 4.71, 21.74], [-10.17, 3.53, 23.8], [-8.1, -4.73, 25.85], [-7.96, 4.66, 26.49], [-2.04, 5.88, 6.87], [-8.15, -2.35, 7.41], [-2.04, 3.53, 9.49], [-2.04, 5.88, 11.56], [-8.15, -2.35, 12.19], [-2.04, 5.88, 13.96], [-8.15, -2.35, 14.59], [-2.04, 3.53, 16.65], [-2.04, 5.88, 18.72], [-8.15, -2.35, 19.35], [-2.04, 5.88, 21.12], [-8.15, -2.35, 21.75], [-2.0, 3.51, 23.8], [-2.05, 5.88, 25.88], [-8.15, -2.41, 26.42], [-2.04, -1.18, 6.87], [-2.04, 8.23, 7.41], [-4.07, 7.06, 9.49], [-2.04, -1.18, 11.56], [-2.04, 8.23, 12.19], [-2.04, -1.18, 13.96], [-2.04, 8.23, 14.59], [-4.07, 7.06, 16.65], [-2.04, -1.18, 18.72], [-2.04, 8.23, 19.35], [-2.04, -1.18, 21.12], [-2.04, 8.23, 21.74], [-4.05, 7.06, 23.74], [-2.11, -1.19, 25.77], [-2.24, 8.24, 26.47], [-6.18, -4.74, 39.11], [-5.53, 4.91, 39.11], [-4.03, -2.89, 39.11], [-3.55, 6.74, 39.21], [-2.04, 7.03, 37.06], [-4.56, 7.9, 37.07], [-4.05, 5.28, 37.07], [-6.6, 6.15, 37.07], [-5.08, 6.44, 34.97], [-5.59, -3.26, 34.97], [-7.12, 4.67, 34.97], [-7.62, -5.03, 34.97], [-6.09, -4.73, 32.87], [-5.6, 4.96, 32.86], [-4.04, -3.01, 32.86], [-3.54, 6.74, 32.88], [-2.0, 7.1, 30.78], [-4.52, 7.92, 30.75], [-4.08, 5.23, 30.84], [-6.61, 6.08, 30.72], [-4.93, 6.51, 28.79], [-5.61, -3.2, 28.75], [-7.22, 4.63, 28.46], [-4.59, 3.87, 28.65], [-3.12, 4.08, 39.11], [-8.59, -3.91, 39.11], [-9.13, -1.13, 39.11], [-6.61, -2.08, 39.21], [-5.1, -1.79, 37.06], [-7.61, -0.92, 37.07], [-7.11, -3.54, 37.07], [-1.51, 4.38, 37.07], [-8.13, -2.38, 34.97], [-2.53, 5.56, 34.97], [-2.02, 2.91, 34.97], [-4.57, 3.8, 34.97], [-3.01, 4.09, 32.88], [-8.63, -3.86, 32.87], [-9.15, -1.19, 32.88], [-6.59, -2.08, 32.89], [-4.98, -1.82, 30.85], [-7.65, -0.92, 30.82], [-7.09, -3.48, 30.78], [-1.46, 4.39, 30.78], [-8.12, -2.4, 28.45], [-2.59, 5.66, 28.88], [-2.09, 2.92, 28.76], [-7.64, -5.01, 28.81], [-7.2, 0.55, 39.11], [-4.51, -0.38, 39.11], [-5.05, 2.4, 39.11], [-2.53, 1.45, 39.21], [-1.02, 1.74, 37.06], [-3.54, 2.61, 37.07], [-3.03, -0.01, 37.07], [-5.59, 0.86, 37.07], [-4.06, 1.15, 34.97], [-6.61, 2.03, 34.97], [-6.1, -0.62, 34.97], [-8.64, 0.27, 34.97], [-7.13, 0.56, 32.9], [-4.56, -0.32, 32.89], [-5.08, 2.36, 32.87], [-2.55, 1.44, 32.87], [-1.06, 1.72, 30.79], [-3.6, 2.68, 30.8], [-3.03, -0.04, 30.75], [-5.6, 0.87, 30.83], [-4.0, 1.19, 28.82], [-6.45, 1.87, 28.45], [-6.09, -0.77, 28.9], [-3.52, -1.48, 28.65], [-2.1, -1.22, 39.11], [-9.6, 1.38, 39.11], [-8.11, -6.42, 39.11], [-7.62, 3.21, 39.21], [-6.12, 3.5, 37.06], [-8.63, 4.37, 37.07], [-8.12, 1.76, 37.07], [-2.53, 9.68, 37.07], [-9.15, 2.91, 34.97], [-1.51, 0.27, 34.97], [-3.04, 8.2, 34.97], [-3.55, -1.5, 34.97], [-2.02, -1.2, 32.85], [-9.69, 1.48, 32.85], [-8.15, -6.52, 32.86], [-7.61, 3.2, 32.87], [-6.21, 3.46, 30.61], [-8.65, 4.38, 30.84], [-8.12, 1.68, 30.81], [-2.58, 9.71, 30.65], [-8.92, 2.88, 28.86], [-1.61, 0.46, 28.46], [-2.89, 8.18, 28.44], [-8.54, 0.21, 28.67]], "relaxed_positions_A": [[-6.11, -1.18, 6.87], [-4.08, -2.35, 7.41], [-6.11, -3.53, 9.49], [-6.11, -1.18, 11.56], [-4.07, -2.35, 12.19], [-6.11, -1.18, 13.96], [-4.07, -2.35, 14.59], [-6.11, -3.53, 16.65], [-6.11, -1.18, 18.72], [-4.07, -2.35, 19.35], [-6.11, -1.18, 21.12], [-4.08, -2.35, 21.74], [-6.12, -3.52, 23.81], [-6.12, -1.16, 25.93], [-4.14, -2.35, 26.24], [-8.15, 2.35, 6.87], [-6.11, 1.18, 7.41], [-8.15, 0.0, 9.49], [-8.15, 2.35, 11.56], [-6.11, 1.18, 12.19], [-8.15, 2.35, 13.96], [-6.11, 1.18, 14.59], [-8.15, 0.0, 16.65], [-8.15, 2.35, 18.72], [-6.11, 1.18, 19.35], [-8.15, 2.35, 21.12], [-6.12, 1.18, 21.74], [-8.16, 0.0, 23.84], [-8.17, 2.36, 25.89], [-6.13, 1.31, 26.47], [-4.08, 2.35, 6.87], [-2.04, 1.18, 7.41], [-4.07, 0.0, 9.49], [-4.07, 2.35, 11.56], [-2.04, 1.18, 12.19], [-4.07, 2.35, 13.96], [-2.04, 1.18, 14.59], [-4.07, 0.0, 16.65], [-4.07, 2.35, 18.72], [-2.04, 1.18, 19.35], [-4.07, 2.35, 21.12], [-2.04, 1.18, 21.74], [-4.12, 0.03, 23.79], [-4.06, 2.36, 25.85], [-1.95, 1.11, 26.49], [-6.11, 5.88, 6.87], [-4.08, 4.7, 7.41], [-6.11, 3.53, 9.49], [-6.11, 5.88, 11.56], [-4.07, 4.7, 12.19], [-6.11, 5.88, 13.96], [-4.07, 4.7, 14.59], [-6.11, 3.53, 16.65], [-6.11, 5.88, 18.72], [-4.07, 4.7, 19.35], [-6.11, 5.88, 21.12], [-4.07, 4.7, 21.75], [-6.13, 3.51, 23.79], [-6.06, 5.89, 25.8], [-4.04, 4.67, 26.21], [-8.15, -4.71, 6.87], [-8.15, 4.7, 7.41], [-0.0, 0.0, 9.49], [-8.15, -4.7, 11.56], [-8.15, 4.7, 12.19], [-8.15, -4.7, 13.96], [-8.15, 4.7, 14.59], [0.0, 0.0, 16.65], [-8.15, -4.7, 18.72], [-8.15, 4.7, 19.35], [-8.15, -4.7, 21.12], [-8.15, 4.71, 21.75], [-10.17, 3.54, 23.8], [-8.11, -4.72, 25.87], [-7.97, 4.67, 26.47], [-2.04, 5.88, 6.87], [-8.15, -2.35, 7.41], [-2.04, 3.53, 9.49], [-2.04, 5.88, 11.56], [-8.15, -2.35, 12.19], [-2.04, 5.88, 13.96], [-8.15, -2.35, 14.59], [-2.04, 3.53, 16.65], [-2.04, 5.88, 18.72], [-8.15, -2.35, 19.35], [-2.04, 5.88, 21.12], [-8.15, -2.35, 21.75], [-2.0, 3.51, 23.81], [-2.05, 5.88, 25.9], [-8.16, -2.4, 26.43], [-2.04, -1.18, 6.87], [-2.04, 8.23, 7.41], [-4.07, 7.06, 9.49], [-2.04, -1.18, 11.56], [-2.04, 8.23, 12.19], [-2.04, -1.18, 13.96], [-2.04, 8.23, 14.59], [-4.07, 7.06, 16.65], [-2.04, -1.18, 18.72], [-2.04, 8.23, 19.35], [-2.04, -1.18, 21.12], [-2.03, 8.23, 21.74], [-4.04, 7.05, 23.75], [-2.1, -1.18, 25.76], [-2.21, 8.26, 26.46], [-6.19, -4.78, 39.15], [-5.54, 4.87, 39.15], [-4.04, -2.93, 39.15], [-3.56, 6.7, 39.25], [-2.05, 6.99, 37.1], [-4.57, 7.86, 37.11], [-4.06, 5.25, 37.11], [-6.61, 6.11, 37.11], [-5.09, 6.4, 35.01], [-5.6, -3.3, 35.01], [-7.13, 4.64, 35.01], [-7.63, -5.06, 35.01], [-6.09, -4.75, 32.9], [-5.6, 4.92, 32.89], [-4.05, -3.03, 32.89], [-3.55, 6.72, 32.92], [-2.02, 7.11, 30.82], [-4.51, 7.93, 30.8], [-4.07, 5.24, 30.87], [-6.6, 6.08, 30.74], [-4.9, 6.54, 28.83], [-5.62, -3.19, 28.8], [-7.23, 4.66, 28.49], [-4.58, 3.9, 28.66], [-3.13, 4.04, 39.15], [-8.6, -3.95, 39.15], [-9.13, -1.16, 39.15], [-6.61, -2.12, 39.25], [-5.11, -1.83, 37.1], [-7.62, -0.96, 37.11], [-7.12, -3.57, 37.11], [-1.52, 4.35, 37.11], [-8.14, -2.42, 35.01], [-2.54, 5.52, 35.01], [-2.03, 2.87, 35.01], [-4.58, 3.76, 35.01], [-3.02, 4.07, 32.92], [-8.63, -3.89, 32.91], [-9.16, -1.21, 32.92], [-6.59, -2.11, 32.93], [-4.98, -1.82, 30.88], [-7.64, -0.92, 30.86], [-7.08, -3.47, 30.82], [-1.45, 4.4, 30.82], [-8.12, -2.39, 28.48], [-2.56, 5.67, 28.91], [-2.09, 2.96, 28.81], [-7.64, -5.01, 28.86], [-7.2, 0.51, 39.15], [-4.52, -0.42, 39.15], [-5.06, 2.37, 39.15], [-2.54, 1.41, 39.25], [-1.03, 1.7, 37.1], [-3.55, 2.57, 37.11], [-3.04, -0.05, 37.11], [-5.59, 0.82, 37.11], [-4.07, 1.11, 35.01], [-6.62, 2.0, 35.01], [-6.11, -0.66, 35.01], [-8.65, 0.23, 35.01], [-7.13, 0.53, 32.93], [-4.57, -0.35, 32.92], [-5.09, 2.34, 32.91], [-2.56, 1.42, 32.91], [-1.09, 1.73, 30.82], [-3.6, 2.7, 30.83], [-3.04, -0.03, 30.79], [-5.6, 0.87, 30.85], [-3.98, 1.22, 28.87], [-6.43, 1.86, 28.47], [-6.08, -0.76, 28.94], [-3.51, -1.48, 28.68], [-2.11, -1.25, 39.15], [-9.61, 1.34, 39.15], [-8.12, -6.46, 39.15], [-7.63, 3.17, 39.25], [-6.12, 3.46, 37.1], [-8.64, 4.33, 37.11], [-8.13, 1.72, 37.11], [-2.54, 9.64, 37.11], [-9.16, 2.87, 35.01], [-1.52, 0.23, 35.01], [-3.05, 8.16, 35.01], [-3.56, -1.53, 35.01], [-2.02, -1.22, 32.89], [-9.69, 1.46, 32.88], [-8.16, -6.54, 32.89], [-7.62, 3.18, 32.91], [-6.24, 3.44, 30.6], [-8.64, 4.38, 30.88], [-8.12, 1.68, 30.86], [-2.57, 9.72, 30.67], [-8.89, 2.88, 28.9], [-1.62, 0.49, 28.5], [-2.86, 8.2, 28.47], [-8.53, 0.23, 28.71]], "largest_force_eV_per_A": 0.019}, "run_times": ["structure search with the learned potential PET-MAD and D3 (201 atoms): 278 s on 16 vCPUs (AMD EPYC).", "r²SCAN+rVV10 potentials and edges of a bulk crystal in our DFT code (5 atoms): 5 s on 16 vCPUs (AMD EPYC).", "HSE06 band edges of a bulk crystal in our DFT code (5 atoms): 7 s on 16 vCPUs (AMD EPYC).", "r²SCAN+rVV10 relaxation of a slab in our DFT code, 3 runs (96 to 201 atoms): 99 to 1,244 s each on 16 vCPUs (AMD EPYC).", "r²SCAN+rVV10 single point of a slab in our DFT code (201 atoms): 568 s on 60 vCPUs (AMD EPYC).", "r²SCAN+rVV10 single point of a slab in our DFT code, 2 runs (96 to 105 atoms): 193 to 206 s each on 16 vCPUs (AMD EPYC)."]}